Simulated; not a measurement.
{"reaction": "HF + Si(NH2)3 → H + SiF(NH2)3", "site": "Si(NH2)3 stands for a K centre, which is a threefold Si with an unpaired electron. The surface is silicon nitride.", "what": "Abstraction. It breaks H–F, and makes Si–F.", "about": "In area-selective deposition, unwanted growth often starts at a few sites or flaws of the surface that should stay bare. This is one first reaction at such a site, of a precursor, a fragment of one, an inhibitor, a co-reactant or a by-product. The second reactant is a small molecule that stands for one site of a surface, and its other groups only cap the bonds that would go on into the solid. It's free in the gas, so it lacks the solid's stiffness, crowding and neighbouring sites, and a cap that bends round and binds can set a value or a trend. Each molecule is taken as a monomer, though some dimerise, as many of Al's do. The entropies and rates are those of two free molecules, so they don't give a chance of sticking to a surface. The reaction was listed by rule, so the same pair may react faster in another way, and its molecules may never have been made. A complex may be held by a cap, and needn't be the lowest. Formulas show which atoms were joined at the start, and no multiple bonds.", "method": {"program": "PySCF 2.15.1, in Gaussian basis sets with density fitting. Elements beyond Kr have scalar-relativistic core potentials, and lighter ones no relativity.", "search": "The learned potential OrbMol-v2 searched each molecule's shapes, conformers and spins. It sought the path from random guesses with the bonds half made, and by drawing the free molecules together, and followed each saddle down on both sides. Isomers of one complex are taken to interconvert freely.", "structures": "The lowest few forms of each molecule and the lowest path's saddles were relaxed in ωB97X-D3(BJ), in def2-TZVP with def2-SVP on C and H. So were that path's intermediates, and the reactants' complex and the deepest one where the potential binds them by over 34 kJ/mol, in one whole spin. That functional also gave the harmonic vibrations (by finite differences), the dipoles, the Mayer bond orders and the Hirshfeld charges, whose free atoms are spherical, spin-restricted Hartree–Fock ones.", "energies": "Single points on those structures in def2-TZVPD, with no counterpoise correction. ωB97M-V is the main method, and each molecule has the spin that is lowest in it. Open shells are unrestricted, and so is a singlet saddle, pair's complex or molecule with a partly filled d shell, where ωB97X-D3(BJ) finds that lower. Those states were tested for stability only in that functional, from which the others start. The d⁰ molecules of Cr, Ru and Os were tested too, unless a doubt says otherwise, but are taken as open shells only where all four functionals prefer that by 8 kJ/mol or more, since exact exchange favours it. Other singlet molecules are restricted and untested. r²SCAN has no exact exchange, and usually puts barriers too low. Spin–orbit coupling is left out, but for the levels of free O, OH and halogen atoms, which are from separate first-order PBE0 runs in our DFT code.", "CCSD(T)": "On restricted Hartree–Fock orbitals with a frozen core, in def2-TZVPP, plus MP2's change on going to def2-QZVPP. It isn't extrapolated to a complete basis. Transition metals' outer s and p shells, and the d shells of Ga to Br and In to I, are correlated in these valence bases with no counterpoise correction, which overbinds their saddles and complexes (by up to 26 kJ/mol, or 39%, in a few tests in MP2).", "thermal_terms": "Ideal gases at 1 bar, of rigid rotors with unscaled harmonic vibrations, each in one conformer. The entropy of modes under about 100 cm⁻¹ is damped by Grimme's formula. All the methods share these terms.", "rates": "Transition-state theory from the free reactants over each saddle, with Eckart's tunnelling. That is in series with their meeting, as hard spheres 5 Å across, and with the products' parting, by detailed balance with such a meeting (or for a single product, with its falling apart at kT/h). They're forward rates, in the limit of high pressure, with any complex in a steady state. An error of 10 kJ/mol changes one eightfold at 300 °C. The shared entropies' error can be tenfold too, and isn't in the spread."}, "known_errors": ["Against measurements on small molecules, ωB97M-V missed three of our five marks. Its reaction enthalpies are off by 7 kJ/mol on average (8%) in 27 cases with no transition metal, which passed, and by 20 (24%) in 14 with one, which missed. Its 16 rates of abstraction are off threefold on average, which passed. Its 12 other rates are off twentyfold, and their changes between like cases by 106%, which missed. The worst are its only two of transition metals: Ti(NMe2)4 with NH3 is ten million times too slow, for no known reason, and Fe(CO)4 with H2, which changes spin, 20,000 times too fast. Its 20 activation energies are off by 7 kJ/mol (42%), which missed. In that order CCSD(T), which lacks that Ti case, is off by 6%, 16%, elevenfold, eightfold and 21%. Four more cases have no calculated rate. Nearly all the rates are of silanes and germanes, and none is of Mo, W, Ru, Rh or Ir, nor of an exchange between centres, a silylation, an addition to an oxo or a transfer of O.", "In 47 random cases with a rate, most of them small, a separate search from other random starts gave one over ten times higher in 1 (2%), by 300,000 times, and over ten times lower in 2.", "DFT refines only the potential's lowest saddle for a stage, unless that fails. ", "No site's model was checked against a measurement on a surface. So a small difference between two sites may be chance."], "molecules": {"HF": {"spin": "singlet", "reacting_bonds": ["H–F 0.93 Å, order 0.97"], "dipole_D": 1.9, "symmetry_number": 1}, "Si(NH2)3": {"spin": "doublet", "dipole_D": 0.23, "symmetry_number": 3}, "H": {"spin": "doublet", "dipole_D": 0.0, "symmetry_number": 1}, "SiF(NH2)3": {"spin": "singlet", "reacting_bonds": ["Si–F 1.61 Å, order 1.09"], "charges_e": ["Si +0.50"], "dipole_D": 2.21, "symmetry_number": 1}}, "reaction_enthalpy_at_298_K_kJ_mol": {"ωB97M-V": -130.2, "PW6B95-D3(BJ)": -117.9, "PBE0-D3(BJ)": -111.9, "r²SCAN-D4": -115.3, "CCSD(T)": -124.6, "range": "18.3 kJ/mol, 15% of their mean size", "signs": "agree"}, "of_which_zero_point_kJ_mol": -12.3, "reaction_entropy_at_298_K_J_mol_K": -48.6, "ωB97M-V_reaction_free_energy_at_1_bar_kJ_mol": {"100 °C": -112.2, "200 °C": -107.8, "300 °C": -103.5, "400 °C": -99.5}, "paths": [{"whole_spin": "doublet", "tries": 336, "path": "The lowest found. A lower one may exist.", "stages": [{"saddle_between": "the reactants' complex and the products' complex, by descents in DFT", "imaginary_mode_cm-1": "448i", "enthalpy_over_the_free_reactants_at_298_K_kJ_mol": {"ωB97M-V": 29.7, "PW6B95-D3(BJ)": 30.3, "PBE0-D3(BJ)": 30.5, "r²SCAN-D4": 14.9, "CCSD(T)": 47.2, "range": "32.3 kJ/mol, 106% of their mean size", "signs": "agree"}, "of_which_zero_point_kJ_mol": -1.3, "entropy_at_298_K_J_mol_K": -151.3, "parting": ["H–F 1.28 Å, order 0.38"], "forming": ["Si–F 2.18 Å, order 0.34"], "other_bonds_between_the_two": ["H–Si 1.68 Å, order 0.57"], "charge_on_the_first_reactants_atoms_e": -0.16, "spin_on_them": 0.59, "structure_Å": "F 0.00 0.00 0.00; H 0.48 -0.48 1.08; N 1.45 -3.14 1.52; H 2.42 -3.05 1.80; H 0.89 -3.53 2.26; Si 0.76 -2.00 0.44; N -0.80 -2.58 0.14; H -1.00 -3.57 0.07; H -1.49 -2.00 -0.31; N 1.98 -1.71 -0.71; H 2.60 -2.43 -1.02; H 1.91 -0.93 -1.35"}], "lowest_complexes_found": [{"what": "the reactants' complex", "enthalpy_over_the_free_reactants_at_298_K_kJ_mol": {"ωB97M-V": -44.8, "PW6B95-D3(BJ)": -44.1, "PBE0-D3(BJ)": -50.2, "r²SCAN-D4": -51.4, "range": "7.3 kJ/mol, 15% of their mean size", "signs": "agree"}, "entropy_at_298_K_J_mol_K": -122.5, "parting": ["H–F 0.98 Å, order 0.84"], "forming": ["Si–F 3.51 Å, order 0.00"], "other_bonds_between_the_two": ["H–N 1.65 Å, order 0.17"], "charge_on_the_first_reactants_atoms_e": -0.15, "spin_on_them": 0.01}]}], "rates": {"°C": [100, 200, 300, 400], "log10_rate_constant_cm3_per_molecule_and_s": {"ωB97M-V": [-18.4, -17.3, -16.6, -16.1], "PW6B95-D3(BJ)": [-18.5, -17.4, -16.7, -16.1], "PBE0-D3(BJ)": [-18.5, -17.4, -16.7, -16.1], "r²SCAN-D4": [-16.3, -15.7, -15.3, -14.9], "CCSD(T)": [-20.9, -19.3, -18.2, -17.4], "range": [4.6, 3.6, 2.9, 2.5]}, "ωB97M-V_log10_chance_per_collision": [-9.1, -8.1, -7.5, -6.9], "ωB97M-V_limited_at_300_°C_by": "a saddle", "ωB97M-V_tunnelling_factor_at_the_highest_saddle": [1.1, 1.1, 1.1, 1.0]}, "run_times": ["search over shapes, conformers and spins, with the learned potential OrbMol-v2, 3 runs (2 to 11 atoms): 12 to 51 s each on 4 vCPUs (AMD EPYC, Intel Xeon).", "ωB97X-D3(BJ) relaxations and vibrations, and single points in four functionals, in PySCF, 2 runs (1 to 2 atoms): 3 to 10 s each on 4 vCPUs (AMD EPYC).", "ωB97X-D3(BJ) relaxations and vibrations, and single points in four functionals, in PySCF, 2 runs (10 to 11 atoms): 194 to 205 s each on 8 vCPUs (AMD EPYC, Intel Xeon).", "search for a reaction's path, with the learned potential OrbMol-v2, 2 runs (12 atoms): 305 to 446 s each on 16 vCPUs (AMD EPYC).", "ωB97X-D3(BJ) saddle search and vibrations, and single points in four functionals, in PySCF (12 atoms): 971 s on 8 vCPUs (Intel Xeon).", "ωB97X-D3(BJ) relaxation of a complex, its vibrations, and single points in four functionals, in PySCF (12 atoms): 430 s on 8 vCPUs (AMD EPYC).", "CCSD(T) in a triple-zeta basis, and MP2 in that and a quadruple-zeta one, in PySCF (12 atoms): 1,224 s on 16 vCPUs (AMD EPYC).", "CCSD(T) in a triple-zeta basis, and MP2 in that and a quadruple-zeta one, in PySCF, 2 runs (1 to 2 atoms): 2 to 4 s each on 4 vCPUs (AMD EPYC).", "CCSD(T) in a triple-zeta basis, and MP2 in that and a quadruple-zeta one, in PySCF, 2 runs (10 to 11 atoms): 344 to 573 s each on 8 vCPUs (AMD EPYC, Intel Xeon)."]}